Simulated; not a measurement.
{"formula": "CaMnAl9", "space_group": "P6_3/mmc", "property": "altermagnetism and spin splitting", "method": {"name": "r²SCAN", "program": "dft", "known_error": "Its classing of a given order agreed with a second analysis for all 137 antiferromagnets in our tests, so it is as sure as the calculated order and structure."}, "notes": ["The remaining notes are on the crystal's structure and ground state.", "r²SCAN can give a metal moments that are too large, or that the real one lacks, and can choose the wrong order."], "caution": "The crystal's structure or ground state is in some doubt; see the notes after the results.", "values": {"is_altermagnet": false, "largest_spin_moment_within_a_sphere_μB": 1.85}, "structure": {"cell": {"a": 7.397, "c": 8.27}, "sites": [["Ca", "2b", 0, 0, 0.25], ["Mn", "2c", "1/3", "2/3", 0.25], ["Al", "6h", 0.5295, 0.059, 0.25], ["Al", "12k", 0.2084, 0.4168, 0.022]], "relaxed_in": "r²SCAN", "starting_structure": "a guess, made by putting other elements into another crystal's structure, and relaxing or resizing it with learned potentials"}, "ground_state": {"method": "r²SCAN", "program": "dft", "energy_above_hull_meV_per_atom": 55, "magnetic_order": "antiferromagnetic"}, "notes_on_the_results": {"notes": ["In the calculated order, spins are opposed in half of the Mn–Mn pairs at 5.94 Å and in none at 7.40 Å. The real crystal's pattern can be another.", "It isn't an altermagnet, since a translation takes one spin's atoms to the other's, which makes the two spins' bands the same at every k-point. None of the orders that were searched is one.", "The remaining notes are on the crystal's structure and ground state.", "In its magnetic order, a distortion shifts atoms by up to 0.07 Å, which is averaged out in the structure that is given."]}}